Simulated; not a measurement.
{"material": "Pm-3m NiAl(111) on P-3m1 La₂O₂S(0001)", "family": "metals on semiconductors and insulators", "design": {"substrate": "La2O2S", "film": "NiAl", "fit": 1}, "method": "One abrupt interface between two stoichiometric slabs in vacuum, at 0 K, with the film strained to the substrate. Indices are on the axes of each space group's standard setting. Each crystal was relaxed beforehand in r²SCAN+rVV10 in VASP. The learned potential PET-MAD ranked its faces and endings, and with D3 chose the arrangement, and but for magnetic metals and some other magnets set the film's thinning and inner displacements and each slab's far face, which DFT holds as they are. r²SCAN+rVV10 in our DFT code (PAW, 480 eV, dipole correction) relaxed up to 6 Å on each side of the interface, and the same atoms of each slab alone, for up to three pairs of endings. The values are those of the pair with the highest work of separation less the cost of its two cuts, which is the potential's less what the bare slabs gain in DFT. Band edges are those of the unstrained bulk crystals in HSE06, plus any spin–orbit shift from r²SCAN in VASP, lined up by the atoms' potentials in each slab's middle, and followed to the interface along any field there.", "check_against_measurements": {"summary": "The barriers were compared with published measurements on 249 pairs, whatever face was measured and with a pair's two barriers related by its measured gap, and were 0.45 eV off for electrons and 0.53 for holes (root mean square), with the largest misses on wide gaps. Their differences between two substrates under one metal beat predicting none, though for electrons only narrowly without the gaps of over 5 eV, but those between two metals on one substrate didn't: they were 0.44 eV off against 0.38, though 70% of those measured at 0.2 eV or more had the right sign. The works were compared with those of 62 pairs, mostly from liquid drops on ceramics or glass and then raised by 28% (the median by which the solid metals' calculated surface energies exceed their liquids' measured surface tensions), and were 0.76 J/m² too high on average, most of all on nitrides, SiC and diamond, and their differences were worse than predicting none (1.04 against 0.54 J/m²). The dipole is unchecked. Where two metals' barriers were calculated to differ by 0.65 eV or more, the measured difference was typically a third of that, so a ranking of metals is the calculation's, and may not hold in real contacts. The 25 electron barriers that were calculated at 0.6 eV or less, with 1.5 eV or more for holes, were 0.5 eV too low on average. About a fifth of the library was added after this comparison: most of its magnets, ordered alloys and semimetals, every crystal of over 24 atoms, and those with Pr, Nd or a noble gas. Eleven electron barriers with those metals, seven of them Cr's, were then 0.77 eV off, or 0.43 without Cr on BN, which was 2.2 eV too low. Three more were stopped unfinished.", "properties": {"electron barrier": {"bar": "missed, with an error in a change of substrate of 0.63 eV, against a bar of 0.40 and 1.31 for predicting no change", "least_change_taken_as_resolved": "0.65 eV"}, "hole barrier": {"bar": "missed, with an error in a change of substrate of 0.80 eV, against a bar of 0.40 and 1.71 for predicting no change", "least_change_taken_as_resolved": "0.8 eV"}}, "failed": {"a barrier's change between two metals on one substrate": "an error of 0.44 eV, against a bar of 0.40 and 0.38 for predicting no change", "work of separation": "an error in a change of 1.04 J/m², against a bar of 0.45 and 0.54 for predicting no change"}}, "known_limit": "Against measurements of liquid metals on crystals with a gap, this method's works of separation did worse than predicting no change. They are those of ideal, clean faces, and can be many times the measured ones, above all on diamond, SiC and nitrides.", "warnings": ["Nothing tests how far the two crystals would react in time, or whether this interface could be grown. Other faces, endings or oxygen contents can give very different values."], "substrate": {"formula": "La2O2S", "space_group": "P-3m1", "lattice_lengths_A": [4.042, 4.042, 6.931], "face": "(0001)", "cells_in_the_ending": 1, "outer_planes_before_relaxing": "O, La at 0.6 Å, S at 2.6 Å", "on_the_relaxed_bare_face": "each element's outermost atom lies at a depth of 0.0 Å for O, 0.6 Å for La and 2.5 Å for S", "hse06_gap_eV": 4.08, "r2scan_rvv10_gap_without_spin_orbit_coupling_eV": 3.34, "spin_orbit_coupling_included": true, "bare_ionisation_energy_eV": 5.58, "bare_electron_affinity_eV": 1.5}, "film": {"formula": "NiAl", "space_group": "Pm-3m", "lattice_lengths_A": [2.857, 2.857, 2.857], "face": "(111)", "cells_in_the_ending": 1, "outer_planes_before_relaxing": "Al, Ni at 0.8 Å, Al at 1.6 Å, Ni at 2.5 Å", "on_the_relaxed_bare_face": "each element's outermost atom lies at a depth of 0.0 Å for Al and 0.8 Å for Ni", "note": "The lattice lengths are the unstrained crystal's, and the bare levels the strained film's.", "bare_work_function_eV": 4.26}, "fit": "1 cell of NiAl(111) on 1 of La₂O₂S(0001), with [1-10] along [11-20], in 14.2 Å² and 29 atoms; the film is strained by +0.0% and +0.0% in the plane and +0.2% along its normal", "values": {"electron_barrier_eV": 0.49, "hole_barrier_eV": 3.6, "work_of_separation_J_per_m2": 2.48, "shortest_distance_across_A": 1.83, "interface_dipole_eV": 2.28}, "standard_errors": {}, "definitions": {"electron_barrier_eV": "The substrate's conduction edge less the Fermi level.", "hole_barrier_eV": "The Fermi level less the substrate's valence edge.", "work_of_separation_J_per_m2": "The energy to part the interface into two relaxed slabs, with the film still strained.", "shortest_distance_across_A": "The shortest distance between an atom of the substrate and one of the film.", "interface_dipole_eV": "How far joining raises the film's levels against the substrate's, from where a common vacuum level puts them."}, "search": ["the learned potential PET-MAD, with D3's dispersion, relaxed 32 placings of 2 pairs of endings, and has a work of separation of 2.54 J/m² for this one", "La₂O₂S ends, before relaxing and in one cell of its face, in O, La at 0.6 Å, S at 2.6 Å", "NiAl ends, before relaxing and in one cell of its face, in Al, Ni at 0.8 Å, Al at 1.6 Å, Ni at 2.5 Å"], "other_endings": ["in the same DFT with NiAl ending in Ni, Al at 0.8 Å, Ni at 1.6 Å, Al at 2.5 Å, which ranks 0.42 J/m² behind: electron barrier 1.83 eV, hole barrier 2.26 eV, dipole +1.10 eV and work of separation 2.05 J/m², with a bare work function of 4.42 eV for NiAl and Ni–O nearest across (its joined cell's furthest atom, of O, moved 0.18 Å)"], "bonding": "shortest distance across 1.83 Å (Al–O, the film's atom first); contacts within 1.17 times their covalent radii and 0.7 Å of both atoms' shortest: Al–O 7.1 per nm² at 1.83 Å, Ni–La 7.1 per nm² at 3.23 Å", "structure": {"cell_A": [[4.042, 0.0, 0.0], [-2.021, 3.501, 0.0], [0.0, 0.0, 44.8]], "symbols": "O La S La O O La S La O O La S La O Ni Al Ni Al Ni Al Ni Al Ni Al Ni Al Ni Al", "substrate_atoms": 15, "positions_from_the_learned_potential_A": [[-0.01, 2.33, 6.84], [2.02, 1.16, 7.41], [4.04, 0.0, 9.38], [-0.01, 2.33, 11.34], [2.02, 1.17, 11.97], [-0.0, 2.33, 13.75], [2.02, 1.17, 14.38], [0.0, 0.0, 16.32], [-0.0, 2.33, 18.27], [2.02, 1.17, 18.9], [-0.0, 2.33, 20.68], [2.02, 1.17, 21.28], [4.04, 0.0, 23.27], [-0.0, 2.34, 25.15], [2.02, 1.17, 25.74], [-0.0, 2.34, 37.96], [2.02, 1.17, 37.44], [4.04, 0.0, 36.61], [-0.01, 2.34, 35.7], [2.02, 1.17, 34.91], [4.04, 0.0, 34.11], [-0.0, 2.34, 33.26], [2.02, 1.17, 32.46], [4.03, 0.0, 31.61], [-0.01, 2.34, 30.83], [2.02, 1.17, 30.0], [4.04, 0.01, 29.06], [-0.01, 2.34, 28.44], [2.01, 1.18, 27.56]], "relaxed_positions_A": [[-0.01, 2.33, 6.84], [2.02, 1.16, 7.41], [4.04, 0.0, 9.38], [-0.01, 2.33, 11.34], [2.02, 1.17, 11.97], [0.0, 2.33, 13.75], [2.02, 1.17, 14.38], [0.0, 0.0, 16.32], [0.0, 2.33, 18.27], [2.02, 1.17, 18.9], [0.0, 2.33, 20.68], [2.02, 1.17, 21.31], [4.04, 0.0, 23.26], [-0.0, 2.33, 25.2], [2.02, 1.17, 25.76], [-0.0, 2.33, 37.97], [2.02, 1.17, 37.45], [4.04, 0.0, 36.62], [-0.0, 2.33, 35.71], [2.02, 1.17, 34.92], [4.04, -0.0, 34.12], [-0.0, 2.33, 33.27], [2.02, 1.17, 32.47], [4.04, -0.0, 31.58], [-0.0, 2.33, 30.83], [2.02, 1.17, 30.0], [4.04, -0.0, 29.04], [-0.0, 2.33, 28.43], [2.02, 1.17, 27.59]], "largest_force_eV_per_A": 0.07}, "run_times": ["structure search with the learned potential PET-MAD and D3 (29 atoms): 105 s on 16 vCPUs (AMD EPYC).", "r²SCAN+rVV10 potentials and edges of a bulk crystal in our DFT code (5 atoms): 5 s on 16 vCPUs (AMD EPYC).", "HSE06 band edges of a bulk crystal in our DFT code (5 atoms): 8 s on 16 vCPUs (AMD EPYC).", "r²SCAN+rVV10 relaxation of a slab in our DFT code, 5 runs (14 to 29 atoms): 17 to 136 s each on 16 vCPUs (AMD EPYC).", "r²SCAN+rVV10 single point of a slab in our DFT code, 5 runs (14 to 29 atoms): 19 to 92 s each on 16 vCPUs (AMD EPYC, Intel Xeon)."]}